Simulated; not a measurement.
{"property": "ideal biaxial strength", "host": "Co", "host_structure": "hcp", "load": "biaxial tension in (0 0 0 1)", "series": ["Ideal strengths of hcp Co", "The ideal strength of hcp crystals in biaxial tension in (0 0 0 1)"], "definition": "The crystal is stretched equally along x and y, in (0 0 0 1), as in a strained film. It is free along the normal, and its atoms relax. The stress is the mean of xx and yy. The x axis is along [2 -1 -1 0]. The ideal strength is the first peak of the true stress against the engineering strain, along a path that keeps the cell's periodicity and the symmetry that the load leaves. It is an upper bound for a crystal with no defects, and real ones usually fail far below it.", "method": "PBEsol, r²SCAN and RPBE each relaxed the crystal and followed its own path, in VASP 6.6.1 (a patched build), in a cell of 2 atoms with 17,496 k-points and Methfessel–Paxton smearing of 0.16 eV. All values are from plane waves to 600 eV and the PAW dataset Co_sv_GW. Stresses were corrected for the basis's Pulay stress. An optimiser of ours relaxed whatever the load's symmetry leaves free, until what was left should change the stress by about 1% or 0.02 GPa, though a point, even the peak, can be some 6% high where the crystal is about to give way. The highest point was then nudged, within that symmetry, and relaxed again more tightly. A fall of under 2% or 0.12 GPa isn't counted as a peak. The peak is the highest calculated point, so its strain can be off by half a step, and its stress can be about 2% low. The runs had collinear spin, from a ferromagnetic start. PBEsol's path was tested near its highest stress, and further back if it was unstable there. The test took the phonons by finite displacements (Phonopy), at the 18 wavevectors of a supercell of 36 atoms with 288 k-points, and long waves in every direction from the elastic constants under that stress. It misses instabilities at other wavevectors, and any that has healed by that strain. Wavevectors are in the conventional cell's reciprocal vectors. There is no spin–orbit coupling, zero-point motion or temperature.", "known_errors": "Values of this sort haven't been checked against measurements. In a sample of cases, a finer k-mesh with less smearing moved most peaks by under 1%, but several metals' by up to 7%. Where a curve pauses, the mesh can also decide whether that pause counts as the first peak, and so change the value severalfold. Single points in a second code, our DFT code, on the same structures gave most peak stresses within 2%, and all over 1 GPa within 6%. A metal's first slope is less certain than its peak. r²SCAN overstates ferromagnetic metals' moments, so PBEsol is the main method here.", "doubts": ["r²SCAN wrongly puts hcp Co 33 meV an atom above fcc, and in it the basal planes gain about 4 meV an atom by pairing up, even with no load. Where the load's symmetry allows, its path falls into that form, so an early peak of its own is probably the functional's fault."], "peak_stress_GPa": {"PBEsol": 28.1, "r2SCAN": 21.9, "RPBE": 21.8}, "agreement": "The methods span 6.3 GPa, or 26% of their mean size.", "strain_at_the_peak_percent": {"PBEsol": 12.0, "r2SCAN": 11.1, "RPBE": 12.0}, "how_the_path_ends": {"PBEsol, r2SCAN and RPBE": "The stress passes through a smooth peak."}, "earlier_instability": "In PBEsol no tested phonon or long wave is clearly unstable at a strain of 10.0%, where the stress is 98% of its highest.", "peak_stress_over_modulus_under_this_load_PBEsol": 0.052, "unstrained_crystal": {"space_group": "P6_3/mmc (194)", "conventional_cell_to_which_the_indices_refer": {"PBEsol": {"a_ang": 2.457, "c_ang": 3.969, "gamma": 120.0}, "r2SCAN": {"a_ang": 2.469, "c_ang": 4.014, "gamma": 120.0}, "RPBE": {"a_ang": 2.516, "c_ang": 4.071, "gamma": 120.0}}, "modulus_under_this_load_from_the_elastic_constants_PBEsol_GPa": 535, "the_same_from_a_parabola_through_the_path's_first_three_points_PBEsol_GPa": 532, "structure_PBEsol": {"cell_ang": [[2.457, 0.0, 0.0], [-1.229, 2.128, 0.0], [0.0, 0.0, 3.969]], "atoms_ang": ["Co 0.000 1.419 0.992", "Co 1.229 0.709 2.977"]}}, "path_PBEsol": {"columns": ["strain_percent", "stress_GPa", "energy_meV_per_atom", "volume_change_percent", "strain_along_z_percent", "the_Co–Co_bond_that_stretches_most_ang", "moment_muB_per_cell"], "rows": ["0.0 | -0.02 | 0.0 | 0.0 | 0.0 | 2.457 | 3.14", "0.8 | 4.05 | 2.2 | 1.2 | -0.4 | 2.477 | 3.15", "2.0 | 9.46 | 13.0 | 2.9 | -1.1 | 2.506 | 3.17", "4.0 | 16.8 | 48.1 | 5.8 | -2.2 | 2.556 | 3.19", "6.0 | 22.2 | 100.2 | 8.6 | -3.3 | 2.605 | 3.23", "8.0 | 25.7 | 164.5 | 11.3 | -4.6 | 2.654 | 3.27", "10.0 | 27.5 | 236.0 | 13.7 | -6.1 | 2.703 | 3.32", "12.0 | 28.1 | 310.6 | 15.8 | -7.7 | 2.752 | 3.37", "14.0 | 27.8 | 385.6 | 17.8 | -9.4 | 2.801 | 3.43", "16.0 | 26.2 | 457.9 | 19.2 | -11.4 | 2.85 | 3.48"]}, "tests_of_stability_PBEsol": {"columns": ["strain_percent", "lowest_phonon", "stiffness_of_the_softest_long_wave_GPa"], "rows": ["10.0 | 1.43 THz at q = (0.667, -0.333, 0) | 3.7"]}, "path_r2SCAN_strain_percent_and_stress_GPa": "0.0 -0.01; 0.8 3.79; 2.0 8.78; 4.0 15.3; 6.0 19.0; 8.0 20.6; 8.5 20.9; 9.0 21.2; 9.5 21.5; 10.0 21.7; 10.6 21.8; 11.1 21.9; 12.0 21.8; 13.0 21.3; 14.0 20.3", "path_RPBE_strain_percent_and_stress_GPa": "0.0 0.01; 0.8 3.29; 2.0 7.62; 4.0 13.5; 6.0 17.6; 8.0 20.0; 10.0 21.2; 12.0 21.8; 14.0 21.3; 16.0 20.2", "at_the_highest_stress_PBEsol": {"space_group": "P6_3/mmc (194)", "stresses_xx_yy_zz_yz_xz_xy_GPa_tension_positive": [28.1, 28.1, 0.05, 0.0, 0.0, 0.0], "bonds_in_the_cell_with_their_lengths_unstrained_and_here_ang": ["6 Co–Co: 2.46 to 2.75", "6 Co–Co: 2.44 to 2.43"], "structure": {"cell_ang": [[2.752, 0.0, 0.0], [-1.376, 2.383, 0.0], [0.0, 0.0, 3.665]], "atoms_ang": ["Co 0.000 1.589 0.916", "Co 1.376 0.794 2.749"]}}, "run_times": ["PBEsol relaxation of the crystal, in VASP (2 atoms): 621 s on 16 vCPUs (AMD EPYC).", "PBEsol relaxations along the path, in VASP (2 atoms): 1,175 s on 16 vCPUs (Intel Xeon).", "PBEsol phonons and stiffness of the unstrained crystal, in VASP (36 atoms): 15,939 s on 32 vCPUs (Intel Xeon).", "PBEsol phonons and stiffness of the strained crystal, in VASP (36 atoms): 24,405 s on 32 vCPUs (AMD EPYC).", "r²SCAN relaxation of the crystal, in VASP (2 atoms): 538 s on 16 vCPUs (AMD EPYC).", "r²SCAN relaxations along the path, in VASP, 5 runs (2 atoms): 1,054 to 1,630 s each on 16 vCPUs (AMD EPYC, Intel Xeon).", "RPBE relaxation of the crystal, in VASP (2 atoms): 219 s on 16 vCPUs (AMD EPYC).", "RPBE relaxations along the path, in VASP, 2 runs (2 atoms): 534 to 1,281 s each on 16 vCPUs (AMD EPYC)."]}